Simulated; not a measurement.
{"formula": "Ba2Ni4Ga3Ge", "space_group": "P-4m2", "property": "Bader charges", "method": {"name": "r²SCAN, with Bader's analysis of the density", "program": "our DFT code", "known_error": "In our tests on over 100 crystals, our DFT code's and VASP's mean charges of an element differed by 0.01 e in the median, and by about 0.3 e at most, in perchlorates, where our DFT code's match a calculation with all the electrons."}, "notes": ["Sites are numbered by element in the order of the structure's list, and are given only where an element's atoms differ by 0.05 e or more.", "A Bader charge is not an oxidation state: in a salt it's usually smaller, and in an alloy it also counts how the atoms share the space.", "Our own script averages the atoms' charges, and gives any maximum of the density on a bond between two like atoms of a non-metal or metalloid to those atoms.", "Electrons between the atoms, as in an electride, count as an atom's unless the density has a maximum there."], "values": {"mean_charges_e": {"Ba": 1.24, "Ni": -0.5, "Ga": -0.09, "Ge": -0.22}, "charges_of_unlike_sites_e": {"Ni1": -0.42, "Ni2": -0.42, "Ni3": -0.58, "Ga1": 0.12, "Ga2": -0.19}, "mean_basin_volumes_Å3": {"Ba": 26.0, "Ni": 17.7, "Ga": 19.2, "Ge": 19.4}}, "structure": {"cell": {"a": 4.248, "c": 11.074}, "sites": [["Ba", "2g", 0, 0.5, 0.2495], ["Ni", "1a", 0, 0, 0], ["Ni", "1b", 0.5, 0.5, 0], ["Ni", "2g", 0, 0.5, 0.5995], ["Ga", "1c", 0.5, 0.5, 0.5], ["Ga", "2g", 0, 0.5, 0.9049], ["Ge", "1d", 0, 0, 0.5]], "relaxed_in": "r²SCAN", "starting_structure": "a guess, made by putting other elements into a known structure and scaling its cell"}, "ground_state": {"method": "r²SCAN", "program": "our DFT code", "energy_above_hull_meV_per_atom": 156, "magnetic_order": "none"}, "run_times": {"this_property": ["Our DFT code, r²SCAN single point with Bader charges (10 atoms, 432 k-points): 63 s on 4 vCPUs (AMD EPYC)."]}}